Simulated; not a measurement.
{"formula": "Ga2SbSe4", "space_group": "P4/nnc", "property": "band gap", "method": {"name": "HSE06, without phonons or spin–orbit coupling, but for the values that name the coupling", "program": "dft", "known_error": "In our tests on 150 semiconductors to which it gave 1 to 4 eV, HSE06 missed the measured gap by 0.3 eV on average, and was up to about 1 eV too narrow in ionic ones."}, "notes": ["The change that spin–orbit coupling makes to the gap is from HSE06 made self-consistent with it.", "In our tests on 16 gaps under 4 eV, HSE06 with the coupling was 0.2 eV narrower than measured on average, and it can be 1 eV narrower in an ionic crystal."], "values": {"band_gap_eV": 2.48, "gap_type": "direct", "valence_top_at": "A", "conduction_bottom_at": "A", "least_direct_gap_eV": 2.48, "band_gap_with_spin_orbit_eV": 2.34, "gap_type_with_spin_orbit": "indirect", "least_direct_gap_with_spin_orbit_eV": 2.42}, "structure": {"origin_choice": 2, "cell": {"a": 7.666, "c": 12.523}, "sites": [["Ga", "4c", 0.25, 0.75, 0.75], ["Ga", "4d", 0.25, 0.75, 0], ["Sb", "4e", 0.25, 0.25, 0.128], ["Se", "16k", 0.0746, 0.585, 0.126]], "relaxed_in": "r²SCAN+rVV10", "starting_structure": "a guess, made by putting other elements into another crystal's structure, and relaxing or resizing it with learned potentials"}, "ground_state": {"method": "r²SCAN+rVV10", "program": "dft", "energy_above_hull_meV_per_atom": 0, "band_gap_eV": 2.04, "band_gap_with_spin_orbit_eV": 1.97, "magnetic_order": "none"}, "run_times": {"this_property": ["HSE06 single point with band energies (28 atoms, 18 k-points, bands at 6 k-points): 44 s on 32 vCPUs (AMD EPYC).", "HSE06 single point with band energies (28 atoms, 8 k-points, bands at 2 k-points): 31 s on 16 vCPUs (AMD EPYC).", "HSE06+SOC single point with band energies (28 atoms, 8 k-points, bands at 2 k-points): 3.1 min on 32 vCPUs (AMD EPYC).", "Together these used 2.2 vCPU-hours."]}}